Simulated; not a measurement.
{"series": "Ordered monolayers: R = dodecyl; bare GaN(10-10); 3.04 molecules per nm²", "what_changes": "the head", "about": "These values are gathered from the members' own records, and the series may have further members that aren't given here. A pair of members is compared in the methods that have both. The methods disagree on it if two put it in opposite orders, each by more than any stated margin, and it's otherwise too close to tell if one is within that margin. Signs are counted likewise. A percentage is null where the mean size is within the margin. Agreement between methods doesn't show that they're right.", "quantities": [{"quantity": "the energy of the equation, per molecule, in eV", "methods_and_checks": ["Plane-wave PAW DFT in VASP 6.6.1, at 0 K with no vibrations. rev-vdW-DF2 relaxed the structures, and r²SCAN+rVV10, optB88-vdW and BEEF-vdW are single points on those. These calculations missed our marks against measured monolayers, as their changes of work function are off by 69 to 87%, mostly too negative, and their energies are unchecked. A second, harder search of 55 random layers found a packing over 0.1 eV lower for 3 of them, by up to 0.3 eV (16%). It moved their changes of work function, which depend strongly on the packing, by about 0.14 eV (12%) on average, and by up to 1.6 eV."], "members": [{"member": "R–COOH → RCOO* + H*", "rev-vdW-DF2": -4.29, "r²SCAN+rVV10": -4.59, "optB88-vdW": -4.82, "BEEF-vdW": -3.94}, {"member": "R–NH₂ → RNH₂*", "note": "Protons moved as it relaxed. In each cell the molecules have given 1 to the face, where by the equation they give none. The values are of the relaxed structure.", "rev-vdW-DF2": -2.99, "r²SCAN+rVV10": -3.21, "optB88-vdW": -3.47, "BEEF-vdW": -2.54}, {"member": "R–PO(OH)₂ → RPO₃H* + H*", "note": "Protons moved as it relaxed. In each cell the molecules have given 2 to the face, where by the equation they give 1. The values are of the relaxed structure.", "rev-vdW-DF2": -6.0, "r²SCAN+rVV10": -6.44, "optB88-vdW": -6.56, "BEEF-vdW": -5.5}, {"member": "R–SH → RS* + H*", "rev-vdW-DF2": -3.63, "r²SCAN+rVV10": -3.85, "optB88-vdW": -4.1, "BEEF-vdW": -3.2}, {"member": "R–SO₃H → RSO₃* + H*", "rev-vdW-DF2": -4.7, "r²SCAN+rVV10": -5.02, "optB88-vdW": -5.24, "BEEF-vdW": -4.37}], "agreement": {"margin": 0.1, "all methods": {"on_each_member's_sign": {"agree": 5, "disagree": 0}, "on_each_pair's_order": {"agree": 10, "disagree": 0}}, "r²SCAN+rVV10 against rev-vdW-DF2": {"on_each_member's_sign": {"agree": 5, "disagree": 0}, "on_each_pair's_order": {"agree": 10, "disagree": 0}, "mean_difference": -0.3, "mean_absolute_difference_as_percent_of_the_mean_size": 6.9, "mean_absolute_difference_in_changes_between_members_as_percent_of_their_mean_size": 7.6}, "optB88-vdW against rev-vdW-DF2": {"on_each_member's_sign": {"agree": 5, "disagree": 0}, "on_each_pair's_order": {"agree": 10, "disagree": 0}, "mean_difference": -0.516, "mean_absolute_difference_as_percent_of_the_mean_size": 11.9, "mean_absolute_difference_in_changes_between_members_as_percent_of_their_mean_size": 3.4}, "BEEF-vdW against rev-vdW-DF2": {"on_each_member's_sign": {"agree": 5, "disagree": 0}, "on_each_pair's_order": {"agree": 10, "disagree": 0}, "mean_difference": 0.412, "mean_absolute_difference_as_percent_of_the_mean_size": 9.5, "mean_absolute_difference_in_changes_between_members_as_percent_of_their_mean_size": 6.2}}}, {"quantity": "the change of work function, in eV", "methods_and_checks": ["Plane-wave PAW DFT in VASP 6.6.1, at 0 K with no vibrations. rev-vdW-DF2 relaxed the structures, and r²SCAN+rVV10, optB88-vdW and BEEF-vdW are single points on those. These calculations missed our marks against measured monolayers, as their changes of work function are off by 69 to 87%, mostly too negative, and their energies are unchecked. A second, harder search of 55 random layers found a packing over 0.1 eV lower for 3 of them, by up to 0.3 eV (16%). It moved their changes of work function, which depend strongly on the packing, by about 0.14 eV (12%) on average, and by up to 1.6 eV."], "members": [{"member": "R–COOH → RCOO* + H*", "rev-vdW-DF2": -1.27, "r²SCAN+rVV10": -1.25, "optB88-vdW": -1.26, "BEEF-vdW": -1.17}, {"member": "R–NH₂ → RNH₂*", "note": "Protons moved as it relaxed. In each cell the molecules have given 1 to the face, where by the equation they give none. The values are of the relaxed structure.", "rev-vdW-DF2": -0.75, "r²SCAN+rVV10": -0.69, "optB88-vdW": -0.74, "BEEF-vdW": -0.64}, {"member": "R–PO(OH)₂ → RPO₃H* + H*", "note": "Protons moved as it relaxed. In each cell the molecules have given 2 to the face, where by the equation they give 1. The values are of the relaxed structure.", "rev-vdW-DF2": 0.47, "r²SCAN+rVV10": 0.6, "optB88-vdW": 0.49, "BEEF-vdW": 0.65}, {"member": "R–SH → RS* + H*", "rev-vdW-DF2": -0.14, "r²SCAN+rVV10": -0.06, "optB88-vdW": -0.12, "BEEF-vdW": -0.03}, {"member": "R–SO₃H → RSO₃* + H*", "rev-vdW-DF2": -0.39, "r²SCAN+rVV10": -0.33, "optB88-vdW": -0.39, "BEEF-vdW": -0.29}], "agreement": {"margin": 0.3, "all methods": {"on_each_member's_sign": {"agree": 3, "disagree": 0, "too_close_to_tell": 2}, "on_each_pair's_order": {"agree": 9, "disagree": 0, "too_close_to_tell": 1}}, "r²SCAN+rVV10 against rev-vdW-DF2": {"on_each_member's_sign": {"agree": 4, "disagree": 0, "too_close_to_tell": 1}, "on_each_pair's_order": {"agree": 9, "disagree": 0, "too_close_to_tell": 1}, "mean_difference": 0.07, "mean_absolute_difference_as_percent_of_the_mean_size": 11.6, "mean_absolute_difference_in_changes_between_members_as_percent_of_their_mean_size": 5.9}, "optB88-vdW against rev-vdW-DF2": {"on_each_member's_sign": {"agree": 4, "disagree": 0, "too_close_to_tell": 1}, "on_each_pair's_order": {"agree": 9, "disagree": 0, "too_close_to_tell": 1}, "mean_difference": 0.012, "mean_absolute_difference_as_percent_of_the_mean_size": 2.0, "mean_absolute_difference_in_changes_between_members_as_percent_of_their_mean_size": 1.2}, "BEEF-vdW against rev-vdW-DF2": {"on_each_member's_sign": {"agree": 3, "disagree": 0, "too_close_to_tell": 2}, "on_each_pair's_order": {"agree": 9, "disagree": 0, "too_close_to_tell": 1}, "mean_difference": 0.12, "mean_absolute_difference_as_percent_of_the_mean_size": 19.9, "mean_absolute_difference_in_changes_between_members_as_percent_of_their_mean_size": 4.2}}}]}